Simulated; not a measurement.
{"formula": "ScAuP2", "space_group": "P4/nmm", "property": "plasma frequency and Fermi velocity", "method": {"name": "r²SCAN", "program": "The DFT code and BoltzTraP2 26.3.1", "known_error": "In our tests on 28 metals, its plasma frequencies missed the measured ones by 13% in the median and were mostly too high, most of all in the magnets Fe and FeSn, at 1.7 and 2.6 times the measured."}, "notes": ["BoltzTraP2 interpolated the bands from 2394 irreducible k-points. The sums over the Fermi surface are at 300 K, without spin–orbit coupling. The plasma frequency is Drude's, unscreened. All electrons are taken to have one mean free path λ, which isn't calculated. Correlations that make electrons heavier are left out."], "values": {"plasma_frequency_eV": 4.71, "rms_fermi_velocity_1e5_m_per_s": 6.56, "resistivity_times_mean_free_path_1e-16_ohm_m2": 17.6, "lowest_plasma_frequency_eV": 2.21, "highest_plasma_frequency_eV": 5.55, "resistivity_times_mean_free_path_along_best_axis_1e-16_ohm_m2": 13.3, "resistivity_times_mean_free_path_along_worst_axis_1e-16_ohm_m2": 49.4}, "structure": {"origin_choice": 2, "cell": {"a": 3.734, "c": 9.827}, "sites": [["Sc", "2c", 0.25, 0.25, 0.2843], ["Au", "2a", 0.75, 0.25, 0], ["P", "2b", 0.75, 0.25, 0.5], ["P", "2c", 0.25, 0.25, 0.7972]], "relaxed_in": "r²SCAN", "starting_structure": "a guess, made by putting other elements into a known structure and scaling its cell"}, "ground_state": {"method": "r²SCAN", "program": "dft", "energy_above_hull_meV_per_atom": 311, "magnetic_order": "none"}, "notes_on_the_results": {"notes": ["The plasma frequency is 5.55 eV in the ab plane and 2.21 along c, with a root mean square of 4.71. On their own k-mesh, these sums have 0.34 states per eV and atom at the Fermi level.", "The resistivity times λ is 13.3 × 10⁻¹⁶ Ω m² in the ab plane and 49.4 along c, with a harmonic mean of 17.6.", "The remaining notes are on the crystal's structure and ground state.", "The crystal's relaxation began in space group Cmme with 8 atoms in the primitive cell, and ended within 0.03 Å of the higher symmetry of space group P4/nmm."]}, "run_times": {"this_property": ["r²SCAN single point with band energies, 2 runs (8 atoms, 324 k-points): 14 s (bands at 72 k-points) and 14 s (bands at 164 k-points) on 4 vCPUs (AMD EPYC).", "r²SCAN single point with band energies, 8 runs (8 atoms, 324 k-points): from 9 s (bands at 320 k-points) to 19 s (bands at 1,197 k-points) on 16 vCPUs (AMD EPYC), summing to 96 s.", "BoltzTraP2, band interpolation and Boltzmann transport, 5 runs (8 atoms): from 8 s (4 bands, 72 irreducible k-points) to 60 s (5 bands, 2,394 irreducible k-points) on 4 vCPUs (AMD EPYC), summing to 1.8 min.", "Together these used 35 vCPU-minutes."]}}